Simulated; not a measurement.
{"material": "I-42m Cu₂HgGeS₄(001) on R-3m LaCuO₂(01-12)", "family": "junctions of semiconductors and insulators", "design": {"substrate": "LaCuO2", "film": "Cu2HgGeS4", "fit": 1}, "method": "One abrupt interface between two stoichiometric slabs in vacuum, at 0 K, with the film strained to the substrate. Indices are on the axes of each space group's standard setting. Each crystal was relaxed beforehand in r²SCAN+rVV10 in VASP. The learned potential PET-MAD ranked its faces and endings, and with D3 chose the arrangement, and but for magnetic metals and some other magnets set the film's thinning and inner displacements and each slab's far face, which DFT holds as they are. r²SCAN+rVV10 in our DFT code (PAW, 480 eV, dipole correction) relaxed up to 6 Å on each side of the interface, and the same atoms of each slab alone, for up to three pairs of endings. The values are those of the pair with the highest work of separation less the cost of its two cuts, which is the potential's less what the bare slabs gain in DFT. Band edges are those of the unstrained bulk crystals in HSE06, plus any spin–orbit shift from r²SCAN in VASP, lined up by the atoms' potentials in each slab's middle, and followed to the interface along any field there.", "check_against_measurements": {"summary": "The valence offsets were compared with published measurements on 103 pairs, whatever face was measured, and the conduction offsets on 40, many of them derived from measured gaps. They were 0.91 and 0.93 eV off (root mean square). Half of the valence offsets were within 0.38 eV, but 19 missed by over 1 eV, and the worst by 3.9 eV. Sorted afterwards, those with a face that is said to be made neutral by a partly filled plane, or with a warning of a field, did no better than predicting no change, and those with a gap of over 6 eV were about 1.2 eV off. The work and the dipole are unchecked. About a fifth of the library was added after this comparison: most of its magnets, ordered alloys and semimetals, every crystal of over 24 atoms, and those with Pr, Nd or a noble gas.", "properties": {"valence offset": {"bar": "missed, with a mean error in a change of 0.92 eV, against a bar of 0.35 and 1.76 for predicting no change", "least_change_taken_as_resolved": "0.95 eV"}, "conduction offset": {"bar": "missed, with a mean error in a change of 0.70 eV, against a bar of 0.35 and 1.42 for predicting no change", "least_change_taken_as_resolved": "0.95 eV"}}}, "warnings": ["Spin–orbit coupling may close or invert Cu₂HgGeS₄'s gap, which these edges don't allow for, so they may be out by a few tenths of an eV.", "Nothing tests how far the two crystals would react in time, or whether this interface could be grown. Other faces, endings or oxygen contents can give very different values."], "caution": "Some of these results are doubtful; see the notes after them.", "substrate": {"formula": "LaCuO2", "space_group": "R-3m", "lattice_lengths_A": [3.832, 3.832, 16.906], "face": "(01-12)", "cells_in_the_ending": 1, "outer_planes_before_relaxing": "O, LaCu at 0.7 Å, O at 1.3 Å", "on_the_relaxed_bare_face": "each element's outermost atom lies at a depth of 0.0 Å for O, 0.5 Å for La and 0.6 Å for Cu", "hse06_gap_eV": 3.82, "r2scan_rvv10_gap_without_spin_orbit_coupling_eV": 2.72, "spin_orbit_coupling_included": true, "bare_ionisation_energy_eV": 5.32, "bare_electron_affinity_eV": 1.51}, "film": {"formula": "Cu2HgGeS4", "space_group": "I-42m", "lattice_lengths_A": [5.491, 5.491, 10.44], "face": "(001)", "cells_in_the_ending": 1, "outer_planes_before_relaxing": "Cu, S₂ at 1.2 Å, HgGe at 2.6 Å (the cut goes through a plane of Cu₂, and leaves it partly filled, with Cu)", "on_the_relaxed_bare_face": "each element's outermost atom lies at a depth of 0.0 Å for Cu, 0.1 Å for S, 1.5 Å for Hg and 1.6 Å for Ge", "note": "The lattice lengths are the unstrained crystal's, and the bare levels the strained film's.", "hse06_gap_eV": 1.08, "r2scan_rvv10_gap_without_spin_orbit_coupling_eV": 0.31, "spin_orbit_coupling_included": true, "bare_ionisation_energy_eV": 5.53, "bare_electron_affinity_eV": 4.44}, "fit": "3 cells of Cu₂HgGeS₄(001) on 4 of LaCuO₂(01-12), with [1-10] along [2-1-10], in 92.8 Å² and 216 atoms; the film is strained by +3.9% and −1.3% in the plane and −1.7% along its normal", "values": {"valence_offset_eV": 0.5, "conduction_offset_eV": -2.24, "work_of_separation_J_per_m2": 0.6, "shortest_distance_across_A": 1.95, "interface_dipole_eV": 0.7, "alignment": "straddling (type I), with the lower conduction edge in Cu₂HgGeS₄ and the higher valence edge in Cu₂HgGeS₄"}, "standard_errors": {}, "definitions": {"valence_offset_eV": "The film's valence edge less the substrate's.", "conduction_offset_eV": "The film's conduction edge less the substrate's.", "work_of_separation_J_per_m2": "The energy to part the interface into two relaxed slabs, with the film still strained.", "shortest_distance_across_A": "The shortest distance between an atom of the substrate and one of the film.", "interface_dipole_eV": "How far joining raises the film's levels against the substrate's, from where a common vacuum level puts them."}, "search": ["the learned potential PET-MAD, with D3's dispersion, relaxed 32 placings, and has a work of separation of 0.65 J/m² for this one", "LaCuO₂ ends, before relaxing and in one cell of its face, in O, LaCu at 0.7 Å, O at 1.3 Å", "Cu₂HgGeS₄ ends, before relaxing and in one cell of its face, in Cu, S₂ at 1.2 Å, HgGe at 2.6 Å (the cut goes through a plane of Cu₂, and leaves it partly filled, with Cu)"], "other_endings": [], "bonding": "shortest distance across 1.95 Å (Cu–O, the film's atom first); contacts within 1.17 times their covalent radii and 0.7 Å of both atoms' shortest: Cu–O 1.1 per nm² at 1.95 Å, Cu–Cu 2.2 per nm² at 2.58–2.61 Å, S–La 5.4 per nm² at 3.06–3.54 Å, Cu–La 1.1 per nm² at 3.20 Å", "structure": {"cell_A": [[-7.664, 0.0, 0.0], [-3.832, -12.108, 0.0], [0.0, 0.0, 56.0]], "symbols": "O La Cu O O La Cu O O La Cu O O La Cu O O La Cu O O La Cu O O La Cu O O La Cu O O La Cu O O La Cu O O La Cu O O La Cu O O La Cu O O La Cu O O La Cu O O La Cu O O La Cu O O La Cu O O La Cu O O La Cu O O La Cu O O La Cu O O La Cu O O La Cu O Cu S S Hg Ge S S Cu Cu S S Hg Ge S S Cu Cu S S Hg Ge S S Cu Cu S S Hg Ge S S Cu Cu S S Hg Ge S S Cu Cu S S Hg Ge S S Cu Cu S S Hg Ge S S Cu Cu S S Hg Ge S S Cu Cu S S Hg Ge S S Cu Cu S S Hg Ge S S Cu Cu S S Hg Ge S S Cu Cu S S Hg Ge S S Cu Cu S S Hg Ge S S Cu Cu S S Hg Ge S S Cu Cu S S Hg Ge S S Cu", "substrate_atoms": 96, "positions_from_the_learned_potential_A": [[-7.66, -1.4, 6.96], [-5.74, -0.2, 7.44], [-7.66, -3.09, 7.53], [-3.83, -4.81, 8.04], [-5.74, -0.2, 9.79], [-7.66, -4.87, 10.43], [-5.74, -1.87, 10.46], [-5.75, -3.55, 11.1], [-7.66, -4.99, 12.87], [-5.75, -3.64, 13.53], [-7.66, -0.61, 13.53], [-3.83, -2.29, 14.18], [-5.75, -3.78, 15.96], [-7.66, -2.43, 16.61], [-5.75, -5.45, 16.61], [-5.75, -1.07, 17.27], [-7.66, -2.52, 19.01], [-5.76, -1.17, 19.73], [-7.65, -4.2, 19.63], [-3.82, -5.93, 20.32], [-5.83, -1.31, 22.11], [-7.65, -5.71, 22.68], [-5.72, -3.0, 22.65], [-5.6, -4.65, 23.35], [-3.83, -1.4, 6.96], [-1.91, -0.2, 7.44], [-3.83, -3.09, 7.53], [-7.66, -4.81, 8.04], [-1.91, -0.2, 9.79], [-3.83, -4.87, 10.43], [-1.91, -1.87, 10.46], [-1.92, -3.55, 11.1], [-3.83, -4.99, 12.87], [-1.92, -3.64, 13.53], [-3.83, -0.61, 13.53], [-7.66, -2.29, 14.18], [-1.92, -3.78, 15.96], [-3.83, -2.43, 16.61], [-1.92, -5.45, 16.61], [-1.92, -1.07, 17.27], [-3.85, -2.56, 19.03], [-1.94, -1.21, 19.73], [-3.84, -4.24, 19.68], [-7.64, -5.87, 20.27], [-1.9, -1.27, 22.11], [-3.78, -6.09, 22.7], [-1.97, -3.0, 22.6], [-2.02, -4.7, 23.12], [-7.66, -7.46, 6.96], [-5.74, -6.26, 7.44], [-7.66, -9.14, 7.53], [-3.83, -10.87, 8.04], [-5.74, -6.25, 9.79], [-7.66, -10.93, 10.43], [-5.74, -7.92, 10.46], [-5.75, -9.6, 11.1], [-7.66, -11.04, 12.87], [-5.75, -9.69, 13.53], [-7.66, -6.67, 13.53], [-3.83, -8.34, 14.18], [-5.75, -9.83, 15.96], [-7.66, -8.48, 16.61], [-5.75, -11.51, 16.61], [-5.75, -7.13, 17.27], [-7.66, -8.63, 19.02], [-5.76, -7.28, 19.7], [-7.66, -10.3, 19.71], [-3.86, -11.94, 20.31], [-5.85, -7.29, 22.1], [-7.69, -12.09, 22.84], [-6.0, -8.98, 22.7], [-5.85, -10.7, 23.11], [-3.83, -7.46, 6.96], [-9.58, -6.26, 7.44], [-3.83, -9.14, 7.53], [-7.66, -10.87, 8.04], [-9.57, -6.25, 9.79], [-3.83, -10.93, 10.43], [-9.58, -7.92, 10.46], [-9.58, -9.6, 11.1], [-3.83, -11.04, 12.87], [-9.58, -9.69, 13.53], [-3.83, -6.67, 13.53], [-7.66, -8.34, 14.18], [-9.58, -9.83, 15.96], [-3.83, -8.48, 16.61], [-9.58, -11.51, 16.61], [-9.58, -7.13, 17.27], [-3.81, -8.59, 19.02], [-9.55, -7.26, 19.69], [-3.84, -10.27, 19.64], [-7.67, -11.97, 20.38], [-9.42, -7.28, 22.1], [-3.87, -11.88, 22.7], [-9.32, -9.0, 22.58], [-9.55, -10.74, 22.81], [-4.0, -4.48, 49.04], [-1.9, -4.22, 48.92], [-2.26, -0.74, 48.92], [-5.9, -2.48, 47.69], [-2.08, -2.48, 47.49], [-7.98, -2.47, 46.1], [-3.84, -2.48, 46.09], [-7.83, -4.49, 45.01], [-0.16, -0.46, 45.0], [-2.08, -0.25, 43.77], [-2.07, -4.71, 43.77], [-2.07, -2.48, 42.44], [-5.91, -2.48, 42.41], [-4.17, -2.47, 40.98], [-7.64, -2.48, 40.98], [-0.16, -0.45, 39.87], [-7.82, -4.5, 39.86], [-2.08, -4.28, 38.64], [-2.07, -0.67, 38.64], [-5.9, -2.48, 37.31], [-2.08, -2.48, 37.28], [-8.01, -2.47, 35.85], [-3.81, -2.48, 35.84], [-7.83, -4.49, 34.74], [-0.16, -0.46, 34.73], [-2.08, -0.25, 33.5], [-2.07, -4.71, 33.51], [-2.07, -2.48, 32.17], [-5.91, -2.48, 32.14], [-4.17, -2.47, 30.72], [-7.64, -2.48, 30.71], [-7.8, -0.45, 29.62], [-7.88, -4.49, 29.62], [-2.13, -4.25, 28.36], [-2.05, -0.69, 28.39], [-5.9, -2.54, 27.01], [-2.12, -2.47, 26.96], [-8.04, -2.52, 25.53], [-3.82, -2.26, 25.53], [-0.15, -0.41, 25.81], [-7.83, -8.52, 49.04], [-5.74, -8.25, 48.92], [-6.09, -4.78, 48.92], [-2.07, -6.52, 47.69], [-5.91, -6.51, 47.49], [-4.14, -6.5, 46.1], [-7.67, -6.52, 46.09], [-3.99, -8.53, 45.01], [-3.99, -4.5, 45.0], [-5.91, -4.28, 43.77], [-5.91, -8.74, 43.77], [-5.9, -6.52, 42.44], [-2.08, -6.51, 42.41], [-8.01, -6.51, 40.98], [-3.81, -6.51, 40.98], [-3.99, -4.49, 39.87], [-3.99, -8.53, 39.86], [-5.91, -8.32, 38.64], [-5.91, -4.71, 38.64], [-2.07, -6.52, 37.31], [-5.91, -6.51, 37.28], [-4.17, -6.51, 35.85], [-7.64, -6.51, 35.84], [-3.99, -8.53, 34.74], [-3.99, -4.5, 34.73], [-5.91, -4.28, 33.5], [-5.91, -8.74, 33.51], [-5.9, -6.52, 32.17], [-2.08, -6.51, 32.14], [-8.01, -6.51, 30.72], [-3.81, -6.51, 30.71], [-4.04, -4.49, 29.6], [-3.95, -8.53, 29.63], [-5.87, -8.31, 28.42], [-5.97, -4.71, 28.38], [-9.71, -6.51, 27.16], [-5.92, -6.54, 27.02], [-4.15, -6.39, 25.71], [-7.66, -6.63, 25.59], [-4.54, -4.24, 25.0], [-0.17, -0.45, 49.04], [-5.74, -0.18, 48.92], [-9.93, -8.81, 48.92], [-5.9, -10.55, 47.69], [-9.74, -10.55, 47.49], [-7.98, -10.54, 46.1], [-3.84, -10.56, 46.09], [-3.99, -0.46, 45.01], [-7.83, -8.53, 45.0], [-9.74, -8.32, 43.77], [-5.91, -0.67, 43.77], [-9.73, -10.55, 42.44], [-5.91, -10.55, 42.41], [-4.17, -10.54, 40.98], [-7.64, -10.55, 40.98], [-7.83, -8.53, 39.87], [-3.99, -0.46, 39.86], [-5.91, -0.25, 38.64], [-9.74, -8.74, 38.64], [-5.9, -10.55, 37.31], [-9.74, -10.55, 37.28], [-8.01, -10.54, 35.85], [-3.81, -10.55, 35.84], [-3.99, -0.45, 34.74], [-7.82, -8.53, 34.73], [-9.74, -8.32, 33.5], [-5.91, -0.67, 33.51], [-9.73, -10.55, 32.17], [-5.91, -10.55, 32.14], [-4.17, -10.54, 30.72], [-7.64, -10.55, 30.71], [-7.78, -8.52, 29.64], [-3.99, -0.46, 29.6], [-5.9, -0.26, 28.37], [-9.69, -8.74, 28.42], [-5.88, -10.52, 27.13], [-9.67, -10.53, 27.04], [-7.93, -10.65, 25.66], [-3.76, -10.39, 25.65], [-7.72, -8.66, 24.73]], "relaxed_positions_A": [[-7.66, -1.4, 6.96], [-5.74, -0.2, 7.44], [-7.66, -3.09, 7.53], [-3.83, -4.81, 8.04], [-5.74, -0.2, 9.79], [-7.66, -4.87, 10.43], [-5.74, -1.87, 10.46], [-5.75, -3.55, 11.1], [-7.66, -4.99, 12.87], [-5.75, -3.64, 13.53], [-7.66, -0.61, 13.53], [-3.83, -2.29, 14.18], [-5.75, -3.78, 15.96], [-7.66, -2.43, 16.61], [-5.75, -5.45, 16.61], [-5.75, -1.07, 17.27], [-7.66, -2.52, 19.04], [-5.75, -1.19, 19.73], [-7.65, -4.2, 19.65], [-3.83, -5.93, 20.37], [-5.84, -1.33, 22.15], [-7.66, -5.74, 22.69], [-5.71, -3.01, 22.72], [-5.6, -4.68, 23.37], [-3.83, -1.4, 6.96], [-1.91, -0.2, 7.44], [-3.83, -3.09, 7.53], [-7.66, -4.81, 8.04], [-1.91, -0.2, 9.79], [-3.83, -4.87, 10.43], [-1.91, -1.87, 10.46], [-1.92, -3.55, 11.1], [-3.83, -4.99, 12.87], [-1.92, -3.64, 13.53], [-3.83, -0.61, 13.53], [-7.66, -2.29, 14.18], [-1.92, -3.78, 15.96], [-3.83, -2.43, 16.61], [-1.92, -5.45, 16.61], [-1.92, -1.07, 17.27], [-3.85, -2.58, 19.06], [-1.94, -1.23, 19.73], [-3.85, -4.25, 19.73], [-7.64, -5.86, 20.29], [-1.89, -1.31, 22.14], [-3.78, -6.15, 22.73], [-1.98, -3.03, 22.66], [-2.04, -4.73, 23.19], [-7.66, -7.46, 6.96], [-5.74, -6.26, 7.44], [-7.66, -9.14, 7.53], [-3.83, -10.87, 8.04], [-5.74, -6.25, 9.79], [-7.66, -10.93, 10.43], [-5.74, -7.92, 10.46], [-5.75, -9.6, 11.1], [-7.66, -11.04, 12.87], [-5.75, -9.69, 13.53], [-7.66, -6.67, 13.53], [-3.83, -8.34, 14.18], [-5.75, -9.83, 15.96], [-7.66, -8.48, 16.61], [-5.75, -11.51, 16.61], [-5.75, -7.13, 17.27], [-7.67, -8.64, 19.05], [-5.76, -7.28, 19.71], [-7.67, -10.3, 19.76], [-3.86, -11.93, 20.32], [-5.86, -7.35, 22.13], [-7.68, -12.12, 22.86], [-6.01, -9.02, 22.78], [-5.84, -10.73, 23.24], [-3.83, -7.46, 6.96], [-9.58, -6.26, 7.44], [-3.83, -9.14, 7.53], [-7.66, -10.87, 8.04], [-9.57, -6.25, 9.79], [-3.83, -10.93, 10.43], [-9.58, -7.92, 10.46], [-9.58, -9.6, 11.1], [-3.83, -11.04, 12.87], [-9.58, -9.69, 13.53], [-3.83, -6.67, 13.53], [-7.66, -8.34, 14.18], [-9.58, -9.83, 15.96], [-3.83, -8.48, 16.61], [-9.58, -11.51, 16.61], [-9.58, -7.13, 17.27], [-3.81, -8.59, 19.04], [-9.55, -7.24, 19.68], [-3.84, -10.27, 19.66], [-7.66, -11.97, 20.43], [-9.42, -7.33, 22.12], [-3.86, -11.9, 22.69], [-9.31, -9.03, 22.65], [-9.54, -10.75, 22.95], [-3.99, -4.48, 49.12], [-1.9, -4.21, 49.0], [-2.25, -0.74, 49.0], [-5.89, -2.48, 47.77], [-2.07, -2.48, 47.57], [-7.97, -2.47, 46.18], [-3.83, -2.48, 46.17], [-7.82, -4.49, 45.09], [-0.15, -0.46, 45.08], [-2.07, -0.25, 43.85], [-2.06, -4.7, 43.85], [-2.06, -2.48, 42.52], [-5.9, -2.48, 42.49], [-4.16, -2.47, 41.06], [-7.63, -2.48, 41.06], [-0.15, -0.45, 39.95], [-7.82, -4.49, 39.94], [-2.07, -4.28, 38.72], [-2.06, -0.67, 38.72], [-5.89, -2.48, 37.39], [-2.07, -2.48, 37.36], [-8.0, -2.47, 35.93], [-3.8, -2.48, 35.92], [-7.82, -4.49, 34.82], [-0.15, -0.46, 34.81], [-2.07, -0.25, 33.58], [-2.06, -4.7, 33.59], [-2.06, -2.48, 32.25], [-5.9, -2.48, 32.22], [-4.16, -2.47, 30.8], [-7.63, -2.48, 30.79], [-7.79, -0.45, 29.69], [-7.89, -4.49, 29.69], [-2.13, -4.29, 28.42], [-2.05, -0.68, 28.47], [-5.93, -2.54, 27.04], [-2.12, -2.48, 27.07], [-8.08, -2.54, 25.59], [-3.82, -2.24, 25.62], [-0.15, -0.43, 25.82], [-7.82, -8.52, 49.12], [-5.73, -8.25, 49.0], [-6.08, -4.77, 49.0], [-2.06, -6.52, 47.77], [-5.9, -6.51, 47.57], [-4.13, -6.5, 46.18], [-7.66, -6.52, 46.17], [-3.98, -8.53, 45.09], [-3.98, -4.5, 45.08], [-5.9, -4.28, 43.85], [-5.9, -8.74, 43.85], [-5.89, -6.51, 42.52], [-2.07, -6.51, 42.49], [-8.0, -6.51, 41.06], [-3.8, -6.51, 41.06], [-3.99, -4.49, 39.95], [-3.98, -8.53, 39.94], [-5.9, -8.32, 38.72], [-5.9, -4.7, 38.72], [-2.06, -6.51, 37.39], [-5.9, -6.51, 37.36], [-4.16, -6.51, 35.93], [-7.63, -6.51, 35.92], [-3.99, -8.52, 34.82], [-3.98, -4.49, 34.81], [-5.9, -4.28, 33.58], [-5.9, -8.74, 33.59], [-5.89, -6.51, 32.25], [-2.07, -6.51, 32.22], [-8.0, -6.51, 30.8], [-3.8, -6.51, 30.79], [-4.05, -4.48, 29.66], [-3.94, -8.53, 29.7], [-5.85, -8.31, 28.47], [-5.99, -4.71, 28.44], [-9.68, -6.53, 27.11], [-5.91, -6.54, 27.08], [-4.15, -6.3, 25.76], [-7.62, -6.69, 25.62], [-4.57, -4.13, 24.93], [-0.16, -0.45, 49.12], [-5.73, -0.18, 49.0], [-9.92, -8.81, 49.0], [-5.89, -10.55, 47.77], [-9.73, -10.55, 47.57], [-7.97, -10.54, 46.18], [-3.83, -10.55, 46.17], [-3.98, -0.45, 45.09], [-7.82, -8.53, 45.08], [-9.73, -8.32, 43.85], [-5.9, -0.67, 43.85], [-9.73, -10.55, 42.52], [-5.9, -10.55, 42.49], [-4.16, -10.54, 41.06], [-7.63, -10.55, 41.06], [-7.82, -8.52, 39.95], [-3.98, -0.46, 39.94], [-5.9, -0.25, 38.72], [-9.73, -8.74, 38.72], [-5.89, -10.55, 37.39], [-9.73, -10.55, 37.36], [-8.0, -10.54, 35.93], [-3.8, -10.55, 35.92], [-3.99, -0.45, 34.82], [-7.82, -8.53, 34.81], [-9.73, -8.32, 33.58], [-5.9, -0.67, 33.59], [-9.73, -10.55, 32.25], [-5.9, -10.55, 32.22], [-4.16, -10.54, 30.8], [-7.63, -10.55, 30.79], [-7.76, -8.52, 29.7], [-3.97, -0.46, 29.68], [-5.88, -0.26, 28.46], [-9.68, -8.73, 28.49], [-5.86, -10.52, 27.12], [-9.64, -10.53, 27.14], [-7.93, -10.65, 25.73], [-3.71, -10.41, 25.72], [-7.71, -8.71, 24.69]], "largest_force_eV_per_A": 0.074}, "notes_on_the_results": {"known_limit": "Our DFT code often warns that a k-mesh, which is shifted off Γ, lacks the crystal's symmetry. For 107 bulk crystals with that warning, the HSE06 gaps were within 0.1 eV of VASP's. Its effect on the slabs is untested. ", "warnings": ["Cu₂HgGeS₄'s bare levels, and so the dipole, are those of its partly filled plane, and may be far from a real surface's. So may the line-up, where the crystals hardly bond.", "The joined cell has rearranged, moving an atom of Cu in Cu₂HgGeS₄ by 1.3 Å, and another search could end elsewhere."]}, "run_times": ["structure search with the learned potential PET-MAD and D3 (216 atoms): 420 s on 16 vCPUs (AMD EPYC).", "r²SCAN+rVV10 potentials and edges of a bulk crystal in our DFT code, 2 runs (4 to 8 atoms): 6 to 9 s each on 16 vCPUs (AMD EPYC, Intel Xeon).", "HSE06 band edges of a bulk crystal in our DFT code, 2 runs (4 to 8 atoms): 7 to 14 s each on 16 vCPUs (AMD EPYC).", "r²SCAN+rVV10 relaxation of a slab in our DFT code, 3 runs (96 to 216 atoms): 81 to 1,609 s each on 16 vCPUs (Intel Xeon).", "r²SCAN+rVV10 single point of a slab in our DFT code, 3 runs (96 to 216 atoms): 118 to 673 s each on 16 vCPUs (Intel Xeon)."]}